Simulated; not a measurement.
{"formula": "LaPdSi2", "space_group": "Cmcm", "property": "Bader charges", "method": {"name": "r²SCAN, with Bader's analysis of the density", "program": "our DFT code", "known_error": "In our tests on over 100 crystals, our DFT code's and VASP's mean charges of an element differed by 0.01 e in the median, and by about 0.3 e at most, in perchlorates, where our DFT code's match a calculation with all the electrons."}, "notes": ["Sites are numbered by element in the order of the structure's list, and are given only where an element's atoms differ by 0.05 e or more.", "A Bader charge is not an oxidation state: in a salt it's usually smaller, and in an alloy it also counts how the atoms share the space.", "Our own script averages the atoms' charges, and gives any maximum of the density on a bond between two like atoms of a non-metal or metalloid to those atoms.", "Electrons between the atoms, as in an electride, count as an atom's unless the density has a maximum there."], "values": {"mean_charges_e": {"La": 1.53, "Pd": -1.16, "Si": -0.18}, "charges_of_unlike_sites_e": {"Si1": -0.66, "Si2": 0.29}, "mean_basin_volumes_Å3": {"La": 21.5, "Pd": 20.4, "Si": 18.5}}, "structure": {"cell": {"a": 4.345, "b": 17.102, "c": 4.242}, "sites": [["La", "4c", 0, 0.1056, 0.25], ["Pd", "4c", 0, 0.3199, 0.25], ["Si", "4c", 0, 0.464, 0.25], ["Si", "4c", 0, 0.7505, 0.25]], "relaxed_in": "r²SCAN", "starting_structure": "a guess, made by putting other elements into a known structure and scaling its cell"}, "ground_state": {"method": "r²SCAN", "program": "our DFT code", "energy_above_hull_meV_per_atom": 17, "magnetic_order": "none"}, "notes_on_the_results": {"notes": ["The remaining notes are on the crystal's structure and ground state.", "The crystal's relaxation began in space group P2_1/m with 8 atoms in the primitive cell, and ended within 0.03 Å of the higher symmetry of space group Cmcm."]}, "run_times": {"this_property": ["Our DFT code, r²SCAN single point with Bader charges (8 atoms, 576 k-points): 45 s on 4 vCPUs (Intel Xeon)."]}}